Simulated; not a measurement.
{"formula": "AgScSi2O6", "space_group": "C2/c", "property": "orbital make-up of the electronic states", "method": {"name": "r²SCAN, with Löwdin's projections of the states", "program": "our DFT code", "known_error": "In our tests on 61 crystals, our DFT code and VASP agreed within 0.05 eV on a centre and 1 point on a share nine times in ten, but another choice of orbitals often changes a share by 10 to 60% of itself, and typically moves a centre by 0.1 eV, or by 0.3 for an early metal's d and 0.7 for a metal's p."}, "notes": ["Our DFT code projects the states on free atoms' orbitals, made orthogonal by Löwdin's method, and our own script averages over energy, so counts and shares are approximate.", "A shell's centre is the mean energy of the middle 80% of its filled states, over all its element's atoms, and its marks are the means around their 10% and 90% points. Its count includes its share of the bonds, so a formally empty shell has one too.", "What a shell has below the lowest energy that is counted, as in the 2s bands of N, O and F, is left out, so its count can be short.", "Energies are from the valence-band top, and states are counted down to −12 eV. A shell may have gaps between its marks, so its centre is a mean and needn't be a level. Weight in a distant band can pull a mark far out, and the centre too.", "The shares of the highest filled and the lowest empty state are means over any states that are degenerate with them. Those within 0.3 eV can differ, since a flatter band nearby can outweigh that state.", "The d shell of Sc is wide enough to take in part of the neighbours' states, so its weight in the filled states can be too high.", "The remaining notes are on the crystal's structure and ground state.", "r²SCAN puts Cu's and Ag's filled d levels too high, so such a compound's gap is typically 0.8 to 1.5 eV too narrow, and can close."], "caution": "Some of these results are doubtful; see the notes after them.", "structure": {"cell": {"a": 9.918, "b": 9.191, "c": 5.36, "beta": 106.77}, "sites": [["Ag", "4e", 0, 0.2037, 0.25], ["Sc", "4e", 0, 0.6081, 0.25], ["Si", "8f", 0.2095, 0.0848, 0.7636], ["O", "8f", 0.1195, 0.4293, 0.1404], ["O", "8f", 0.1447, 0.2454, 0.7072], ["O", "8f", 0.1505, 0.0075, 0.989]], "relaxed_in": "r²SCAN", "starting_structure": "a guess, made by putting other elements into another crystal's structure, and relaxing or resizing it with learned potentials"}, "values": {"filled_shells": {"Ag 4d": {"electrons_per_atom": 9.9, "centre_eV": -1.23, "lower_mark_eV": -3.0, "upper_mark_eV": -0.3}, "Sc 3d": {"electrons_per_atom": 1.2, "centre_eV": -3.89, "lower_mark_eV": -5.9, "upper_mark_eV": -2.0}, "Si 3p": {"electrons_per_atom": 0.9, "centre_eV": -5.38, "lower_mark_eV": -7.7, "upper_mark_eV": -2.8}, "O 2p": {"electrons_per_atom": 5.1, "centre_eV": -3.63, "lower_mark_eV": -6.7, "upper_mark_eV": -1.4}}, "shares_within_0.3_eV_of_the_valence_band_top_percent": {"Ag 4d": 59, "O 2p": 37, "Si 3p": 1, "Sc 3d": 1, "the rest": 2}, "shares_within_0.3_eV_of_the_conduction_band_bottom_percent": {"O 2p": 6, "Sc 3d": 2, "Si 3p": 1, "Ag 4d": 1, "the rest": 91}, "shares_of_the_highest_filled_state_percent": {"Ag 4d": 54, "O 2p": 43, "Sc 3d": 1, "the rest": 1}, "shares_of_the_lowest_empty_state_percent": {"O 2p": 4, "Sc 3d": 1, "Ag 4d": 1, "the rest": 94}}, "ground_state": {"method": "r²SCAN", "program": "our DFT code", "energy_above_hull_meV_per_atom": 6, "magnetic_order": "none"}, "notes_on_the_results": {"notes": ["The rest of the states lies in shells that aren't named, such as most elements' outer s, or in no orbital, as between the atoms. At the conduction-band bottom it is so large that the named shells are a poor description. Most metals' empty p shells aren't projected on, so their neighbours' counts and shares take in part of that weight."]}, "run_times": {"this_property": ["Our DFT code, r²SCAN single point with density of states (20 atoms, 80 k-points, 891-point k-mesh for the density of states): 31 s on 16 vCPUs (AMD EPYC)."]}}